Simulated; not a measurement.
{"formula": "BaSnTe2", "space_group": "P2_1/c", "property": "Bader charges", "method": {"name": "r²SCAN+rVV10, with Bader's analysis of the density", "program": "our DFT code", "known_error": "In our tests on over 100 crystals, our DFT code's and VASP's mean charges of an element differed by 0.01 e in the median, and by about 0.3 e at most, in perchlorates, where our DFT code's match a calculation with all the electrons."}, "notes": ["Sites are numbered by element in the order of the structure's list, and are given only where an element's atoms differ by 0.05 e or more.", "A Bader charge is not an oxidation state: in a salt it's usually smaller, and in an alloy it also counts how the atoms share the space.", "Our own script averages the atoms' charges, and gives any maximum of the density on a bond between two like atoms of a non-metal or metalloid to those atoms.", "The values leave out spin–orbit coupling.", "The remaining notes are on the crystal's structure and ground state.", "The gap in r²SCAN+rVV10 is typically 20 to 30% too narrow, by our tests."], "caution": "The crystal's structure or ground state is in some doubt; see the notes after the results.", "structure": {"cell": {"a": 6.802, "b": 12.942, "c": 6.847, "beta": 98.03}, "sites": [["Ba", "4e", 0.1082, 0.1045, 0.2879], ["Sn", "4e", 0.4226, 0.635, 0.6654], ["Te", "4e", 0.1495, 0.1306, 0.7961], ["Te", "4e", 0.3848, 0.6432, 0.0988]], "relaxed_in": "r²SCAN+rVV10", "starting_structure": "a guess, made by putting other elements into a known structure and scaling its cell"}, "values": {"mean_charges_e": {"Ba": 1.4, "Sn": 0.56, "Te": -0.98}, "charges_of_unlike_sites_e": {"Te1": -1.08, "Te2": -0.88}, "mean_basin_volumes_Å3": {"Ba": 28.7, "Sn": 31.1, "Te": 44.7}}, "ground_state": {"method": "r²SCAN+rVV10", "program": "our DFT code", "energy_above_hull_meV_per_atom": 24, "magnetic_order": "none"}, "notes_on_the_results": {"notes": ["The remaining notes are on the crystal's structure and ground state.", "The crystal's relaxation moved far from the starting structure."]}, "run_times": {"this_property": ["Our DFT code, r²SCAN+rVV10 single point with Bader charges (16 atoms, 72 k-points): 25 s on 16 vCPUs (AMD EPYC)."]}}